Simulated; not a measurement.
{"series": "Adsorption of compounds of Mo on Ru(0001), with a full layer of H in fcc hollows, beyond DFT", "what_changes": "the ligands", "about": "These values are gathered from the members' own records, and the series may have further members that aren't given here. A pair of members is compared in the methods that have both. The methods disagree on it if two put it in opposite orders, each by more than any stated margin, and it's otherwise too close to tell if one is within that margin. Signs are counted likewise. A percentage is null where the mean size is within the margin. Agreement between methods doesn't show that they're right.", "quantities": [{"quantity": "adsorption energy, in eV", "methods_and_checks": ["Plane-wave PAW DFT, with one adsorbate in a periodic slab's cell. A learned potential proposed the poses, r²SCAN+rVV10 relaxed the best, and the other functionals took its lowest structure, which they relaxed again on metals and left as it was elsewhere, so another form may be lower in them. Each value is for the lowest structure found in which the adsorbate stays whole, counted from the clean slab and the free adsorbate, and is negative for binding. A member that reacted in every start, or in effect in its lowest structure, is missing. Reactions weren't searched for and no barrier was calculated, so a member with no remark on a lower product may be only metastable too. Members can also differ in their cell, as each one's coverage shows, and unlike surfaces in their slab's thickness and in how fully they're ended. The methods beyond DFT are single points on r²SCAN+rVV10's structures. The RPA takes the whole slab and PBEsol's orbitals, and rSE adds renormalised single excitations. A CCSD(T)-corrected value is RPA+rSE's on the slab, or failing that r²SCAN+rVV10's, plus CCSD(T)'s difference from it on a capped cluster."], "members": [{"member": "MoO2Cl2", "note": "1.0 per nm²; no bond to the surface; in r²SCAN+rVV10 its class is unchecked against measurements; in RPA its class is unchecked against measurements", "RPA": -0.37, "r²SCAN+rVV10": -0.48, "rev-vdW-DF2": -0.38, "vdW-DF2": -0.39}, {"member": "MoF6", "note": "1.0 per nm²; no bond to the surface; in r²SCAN+rVV10 its class is unchecked against measurements; in RPA its class is unchecked against measurements", "RPA": -0.54, "r²SCAN+rVV10": -0.58, "rev-vdW-DF2": -0.47, "vdW-DF2": -0.62}], "agreement": {"margin": 0.05, "all methods": {"on_each_member's_sign": {"agree": 2, "disagree": 0}, "on_each_pair's_order": {"agree": 1, "disagree": 0}}, "r²SCAN+rVV10 against RPA": {"on_each_member's_sign": {"agree": 2, "disagree": 0}, "on_each_pair's_order": {"agree": 1, "disagree": 0}, "mean_difference": -0.075, "mean_absolute_difference_as_percent_of_the_mean_size": 16.5, "mean_absolute_difference_in_changes_between_members_as_percent_of_their_mean_size": 41.2}, "rev-vdW-DF2 against RPA": {"on_each_member's_sign": {"agree": 2, "disagree": 0}, "on_each_pair's_order": {"agree": 1, "disagree": 0}, "mean_difference": 0.03, "mean_absolute_difference_as_percent_of_the_mean_size": 8.8, "mean_absolute_difference_in_changes_between_members_as_percent_of_their_mean_size": 47.1}, "vdW-DF2 against RPA": {"on_each_member's_sign": {"agree": 2, "disagree": 0}, "on_each_pair's_order": {"agree": 1, "disagree": 0}, "mean_difference": -0.05, "mean_absolute_difference_as_percent_of_the_mean_size": 11.0, "mean_absolute_difference_in_changes_between_members_as_percent_of_their_mean_size": 35.3}}}]}